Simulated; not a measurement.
{"property": "local vibrational modes of a defect", "host": "wurtzite GaN", "formula": "GaN", "defect": "Sn on a site of Ga paired with an interstitial H", "symbol": "Sn_Ga–H_i", "charge": "0", "space_group_of_the_host": "P6_3mc", "series": ["Local modes of an interstitial H paired with another defect, in wurtzite GaN", "Local modes of Sn_Ga–H_i in wurtzite GaN, by charge", "Local modes of Sn_Ga–H_i(0) across hosts"], "method": "Every value is calculated by DFT, and not measured, in the plane-wave PAW program VASP 6.6.1, and is in the meta-GGA r²SCAN unless it's under another method's name. The cell has 156 sites, on the lattice of r²SCAN in our DFT code, with one mean-value k-point, a cutoff of 500 eV and the PAW files Ga_d_GW, H_GW, N_GW_new and Sn_d. Each run began with a rough one in PBEsol. The form and spin that it starts from were the lowest at this charge in HSE06, in a search of many sites, shapes and spins in our DFT code, on an earlier build, in which this charge is stable for some Fermi levels. That leaves out states whose carrier spreads into the host's bands. Such a search misses a lower form in about 4% of cases. r²SCAN relaxed that start, and moved the light atom (H#1) by ±0.02 Å along three axes. The other force constants began as the perfect supercell's in r²SCAN, with guessed springs for new bonds. Those that a local mode needs were then calculated, by further moves along it, until at least 95% of it lay along calculated moves. That analysis is by our own code. To compare methods, r²SCAN, the screened hybrid HSE06 and the GGAs PBEsol and RPBE were each set to relax the defect in a cell of 72 sites with one k-point, and to move it there along the highest of those modes, up to three (only the highest of a degenerate set), allowing for a small change in their shape. All keep that one lattice. Each method's own would change its values. There is no dispersion term, spin–orbit coupling, temperature or zero-point expansion of the lattice.", "lab_check": "For modes of H, r²SCAN passed a check against 43 measured lines, mostly stretches, in Si, Ge, III–V and II–VI compounds and oxides. Taking the anharmonic fundamental where one is given, it was 3.3% off on average and 12% at worst, and its changes between defects in one host were 15% off, with the right sign in all 61 that were over 3%. Ten of those stretches have only a harmonic value, which was 5% too high on average. With the same anharmonic shifts, HSE06 was about 4% off (mostly too high), PBEsol 6% (mostly too low) and RPBE 3%. Over both H and heavier atoms, 45 isotope shifts were 4.6% off. Most of the measured lines were read in abstracts, reviews and tables, and no mode in a gap of the host's bands was among them.", "known_error": "Most defects' modes in such crystals differ by under 3% between this cell and a smaller one. But among those for which the smaller was given up, as here, they differed by up to 15%, and no cell larger than this one was tried. Harder PAW files at 950 eV changed 115 defects' modes by 0.5% on average and 7% at most. Moving every atom changed three defects' by at most 0.2%. A mode near a band's edge can count as local in one cell and not in another, and one can be missed if it's weakly localised, above all in a gap, or if it lies mostly on a displaced neighbour. Under 1,000 cm⁻¹ HSE06's values, which come from its forces, are now and then rough. ", "definitions": "A local mode here lies outside the perfect crystal's phonon bands (over 1% above their top, or in a gap and 2.5% clear of them), and has at least 30% of its kinetic energy on the light atoms and their neighbours. The defect's other atoms may have modes of their own, which are given apart, and only where they were calculated and lie over 2% above the bands. The point group is that of the atoms within about 3 Å of the defect, to 0.05 Å. Modes that it makes degenerate are given as one, at their mean, since the cell's shape and its k-points can split them, and can lower the point group too. Wavenumbers are harmonic unless they're called anharmonic, and are for each element's commonest isotope. Whether a mode shows in infrared absorption or Raman scattering isn't calculated. A light atom's force constants and own wavenumbers are with every other atom held, along its three principal axes, and aren't lines of a spectrum. Its quartiles are those of the wavenumbers among which its kinetic energy along that axis is shared once all atoms move. Inside the host's bands these are rough, since they rest mostly on the perfect crystal's force constants, and are no sharp lines. A small v is a vacancy.", "notes": ["A smaller cell, of 72 sites, was tried first and given up. A light atom's bond came out 0.8% off the search's."], "structure_in_r²SCAN": {"shape": "One Sn lies on a 4-fold site of Ga, with 1 H at 1.82 Å and 4 N at 2.08 to 2.11 Å. One H lies between the sites, with 1 Sn at 1.82 Å, 2 Ga at 1.91 to 1.92 Å and 1 N at 2.30 Å. Those two atoms are 1.82 Å apart.", "point_group": "Cs", "atoms_Å": {"H#1": "0.000 0.000 0.000", "Sn#2": "-1.476 -0.851 -0.644", "Ga#3": "0.023 1.796 -0.653", "Ga#4": "1.569 -0.885 -0.654"}, "largest_force_left_eV/Å": 0.004}, "electrons_in_r²SCAN": {"net_spin_μB": 0, "least_gap_within_one_spin_at_the_k_point_eV": 2.57, "energies_of_other_net_spins_above_it_unrelaxed_with_72_sites_and_one_k_point_eV": {"2 μB": 3.03}}, "top_of_the_host's_phonon_bands_in_r²SCAN": "742 cm⁻¹, from the force constants of a perfect cell of 156 sites. Those lack the long-range field of the longest longitudinal optical waves, which may lie higher, or in a gap. Without that field a gap among the optical bands can also close, and a mode in it then isn't listed.", "local_modes": [{"r²SCAN_wavenumber_cm⁻¹": 1717, "degeneracy": 1, "lies": "131% above the host's phonon bands", "motion": "It mainly stretches Sn#2–H#1.", "shares_of_its_kinetic_energy": {"H#1": 0.98}, "moves_for_a_longest_of_1": {"H#1": "0.83 0.48 0.29"}, "changes_of_bonds_with_those_moves": {"H#1–Sn#2": 1.0, "H#1–Ga#3": -0.36, "H#1–Ga#4": -0.36}, "direction_of_H#1's_move": "73° from the c axis", "isotopes_in_r²SCAN": [{"change": "D in place of H at H#1", "wavenumber_cm⁻¹": 1227, "shift_cm⁻¹": -490.1, "ratio_of_H's_to_D's": 1.399}], "by_method_with_72_sites_and_one_k_point_cm⁻¹": {"r²SCAN": 1713, "HSE06": 1711, "PBEsol": 1642, "RPBE": 1660}, "methods'_range_as_%_of_their_mean": 4.2}, {"r²SCAN_wavenumber_cm⁻¹": 1305, "degeneracy": 1, "lies": "76% above the host's phonon bands", "shares_of_its_kinetic_energy": {"H#1": 0.94}, "moves_for_a_longest_of_1": {"H#1": "0.49 -0.87 0.01"}, "changes_of_bonds_with_those_moves": {"H#1–Ga#3": 0.82, "H#1–Ga#4": -0.8}, "direction_of_H#1's_move": "89° from the c axis", "isotopes_in_r²SCAN": [{"change": "D in place of H at H#1", "wavenumber_cm⁻¹": 955, "shift_cm⁻¹": -349.5, "ratio_of_H's_to_D's": 1.366}], "by_method_with_72_sites_and_one_k_point_cm⁻¹": {"r²SCAN": 1316, "HSE06": 1329, "PBEsol": 1261, "RPBE": 1287}, "methods'_range_as_%_of_their_mean": 5.3}, {"r²SCAN_wavenumber_cm⁻¹": 1186, "degeneracy": 1, "lies": "60% above the host's phonon bands", "shares_of_its_kinetic_energy": {"H#1": 0.93}, "moves_for_a_longest_of_1": {"H#1": "-0.25 -0.13 0.96"}, "changes_of_bonds_with_those_moves": {"H#1–Ga#3": 0.45, "H#1–Ga#4": 0.48}, "direction_of_H#1's_move": "16° from the c axis", "isotopes_in_r²SCAN": [{"change": "D in place of H at H#1", "wavenumber_cm⁻¹": 881, "shift_cm⁻¹": -305.2, "ratio_of_H's_to_D's": 1.347}], "by_method_with_72_sites_and_one_k_point_cm⁻¹": {"r²SCAN": 1185, "HSE06": 1190, "PBEsol": 1131, "RPBE": 1154}, "methods'_range_as_%_of_their_mean": 5.0}], "light_atoms_in_r²SCAN": [{"atom": "H#1", "neighbours_Å": {"Sn#2": 1.821, "Ga#3": 1.911, "Ga#4": 1.916}, "principal_axes": [{"axis": "-0.83 -0.48 -0.29", "force_constant_eV/Å²": 10.8, "own_wavenumber_cm⁻¹": 1703, "quartiles_cm⁻¹": [1720, 1720, 1720]}, {"axis": "-0.49 0.87 -0.01", "force_constant_eV/Å²": 6.02, "own_wavenumber_cm⁻¹": 1275, "quartiles_cm⁻¹": [1300, 1300, 1300]}, {"axis": "-0.26 -0.13 0.96", "force_constant_eV/Å²": 4.94, "own_wavenumber_cm⁻¹": 1154, "quartiles_cm⁻¹": [1190, 1190, 1190]}], "harmonic_zero_point_energy_saved_by_D_meV": 74}], "bonds_by_method_with_72_sites_and_one_k_point_Å": {"H#1–Sn#2": {"r²SCAN": 1.823, "HSE06": 1.825, "PBEsol": 1.837, "RPBE": 1.836}}, "host_crystal": {"primitive_cell_Å": ["3.1839 0.0000 0.0000", "-1.5920 2.7574 0.0000", "0.0000 0.0000 5.1846"], "supercell_matrices": {"156 sites": [[3, -1, 1], [-2, -3, 2], [1, -2, -2]], "72 sites": [[-2, 1, 1], [2, -1, 1], [3, 3, 1]]}}, "run_times": ["r²SCAN relaxation, force constants and local modes, in VASP, in the small cell (73 atoms): 2,453 s on 16 vCPUs (AMD EPYC).", "r²SCAN relaxation, force constants and local modes, in VASP, in the main cell (157 atoms): 8,420 s on 16 vCPUs (Intel Xeon).", "r²SCAN relaxation and displacements, in VASP, in the small cell (73 atoms): 1,491 s on 16 vCPUs (AMD EPYC).", "HSE06 relaxation and displacements, in VASP, in the small cell (73 atoms): 2,620 s on 32 vCPUs (AMD EPYC).", "PBEsol relaxation and displacements, in VASP, in the small cell (73 atoms): 653 s on 16 vCPUs (AMD EPYC).", "RPBE relaxation and displacements, in VASP, in the small cell (73 atoms): 625 s on 16 vCPUs (AMD EPYC).", "r²SCAN single point at another spin, in VASP, in the small cell (73 atoms): 271 s on 16 vCPUs (AMD EPYC)."]}